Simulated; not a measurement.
{"film": "amorphous In–Sn oxide (In:Sn = 1:1)", "defect": "an oxygen vacancy", "series": "Oxygen vacancies in amorphous In–Sn oxide (In:Sn = 1:1), from site to site", "method": "Plane-wave PAW DFT in our DFT code, at the one k-point (¼, ¼, ¼) and at the film's own fixed lattice. r²SCAN found the structures, with the middle of a smooth cutoff at 330 eV in the searches and then at 540 eV. HSE06, DD-PBE0 and HISS are single points at those structures, at 510 eV. DD-PBE0 has 1/ε∞ = 0.252 of exact exchange, by the film's calculated ε∞, and HISS is a double range-separated hybrid. An even number of electrons was relaxed without spin, and then tested for a lower magnetic state in r²SCAN, but in the hybrids only at saddles with a narrow gap. \"HSE06, relaxed\" is no single point, but has each structure converged again in HSE06. At each charge DFT relaxed starting structures about the site, and for a full shell that stayed there a learned potential proposed more. The lowest form at the site was taken, which needn't be the lowest in the cell. Where hops were searched, it then settled, step by step, into any lower minimum that it reaches with its electrons kept, either over less than 0.2 eV or, if that minimum is no hop away, by a way no higher than its lowest hop. Values are for the settled form unless they say otherwise. A vacancy lies at that O site of the perfect film which is left over when all O are matched to those by the least movement, so it can move while trapped electrons stay on some of the same metals. An ionised one often settles at another site, and its main level then includes that move. Annealing, which wasn't done, would let an ionised one find lower sites and the glass close up further about it, and so raise its levels. Where no other start held two electrons, some moved metals or an O by 1 to 3 Å to make room for them, and how fast such a form arises is unknown. A hop moves an O or H by over 1.5 Å to another site, or changes what an H is bonded to. It keeps any trapped electrons at every minimum and saddle on its way, and in r²SCAN has a barrier back of at least 0.15 eV. Its barrier is r²SCAN's highest saddle over the start, with no zero-point energy or correction for images. Where it has several, those within 0.1 eV of that one were tested too, and some lower ones, as where its prefactor is large. Its rate adds the waiting time over any of them that lengthens the wait by a quarter or more in some method. An untested one may still be the slowest. A rate is along that one way, and counts no time in any minimum but the start. A hop's end may fall further. A single hop may be undone, so these aren't the activation energies of diffusion. Climbing-image nudged elastic bands (NEBs) ran towards the likeliest neighbouring minima. A saddle was sought at each hump, and any that converged was relaxed down both sides, until saddles, or NEBs with no hump, joined the two ends, or a few rounds had run. The lowest hops found are given, with each sort of end in turn. Rates are from harmonic transition-state theory with quantum modes and no thermal expansion, times Skodje and Truhlar's tunnelling factor for a parabolic barrier. A prefactor is one saddle's rate divided by exp(−barrier/kT), so it includes the zero-point energy, which the barrier leaves out. Every method's rate has r²SCAN's prefactor, in which any other mode within 15 cm⁻¹ of zero counts as 15. The modes are the whole cell's, at the lower cutoff. Structures and charges are r²SCAN's. A metal counts as bonded to O and to H within 2.65 and 2.45 Å for In and 2.6 and 2.35 Å for Sn. A bond to O is broken or made if it passes that by 0.15 Å on both sides. Coordinates are in Å from the O, the vacant site, the H or the middle of two H.", "film's_making": "The film is modelled by 6 cubic and periodic cells of 154 atoms, with no surface and no hydrogen of their own. They're fully oxidised (In at +3, Sn at +4), so no cation dopes them, and they have no carriers. A learned potential cooled each from a melt, at 30 K/ps from 1,900 to 700 K, at no pressure. Its cations began mixed at random, and cells so small can't show whether they would separate. 1 more of this film's cells was dropped for beginning to crystallise. r²SCAN relaxed the cells to zero pressure, though a cube keeps a shear stress, mostly of 1 to 2 GPa, and aged them: it put a vacancy (neutral, and +2) or a proton at each O, or a hydride beside each metal atom, relaxed, undid that and relaxed again, and kept forms that were over 0.04 eV lower with no O–O or metal–metal bond. A wider search can still find lower ones. A sputtered or ALD film isn't made so, and its structure may differ.", "known_errors": "A random sample of defects was repeated, across some tens of amorphous oxides of In or Sn with various other cations. At the same structures, 55 r²SCAN barriers differed in VASP by 0.04 eV (root mean square; 5% of their mean). Against the RPA at the same structures, 227 barriers differed by 14% of their mean in r²SCAN, 8% in HSE06, 7% in DD-PBE0 and 18% in HISS (root mean squares). On average r²SCAN's were 7% lower, and HISS's 7% higher. The following tests are of the same methods in amorphous In–Ga–Zn oxides, and not in this film. At 34 sites r²SCAN's search was repeated with twice the effort and another seed. Of their 50 lowest barriers, 37 stayed within 0.05 eV. The rest moved by a median of 24%, and three several-fold, mostly as the defect began in another form. At the full cutoff and with opposite finite differences, 12 hops' r²SCAN prefactors moved by 0.08 of a decade (root mean square; 20%), but the harmonic approximation itself wasn't tested. Converged again in cells eight times as large, in r²SCAN at the lower cutoff, 61 barriers moved by 0.10 eV (root mean square; 12% of their mean), and most where the defect rearranges the film widely. Nine more had saddles whose filled level lay over r²SCAN's conduction edge or within 0.3 eV of it, and at least four of those ionised. Even with their electrons kept at the defect, the nine fell by 25% on average (17% in HSE06 at those structures), and two by over 75%. ", "lab_check": "Nothing that this method gives for defects in this film has been checked against measurements. Against six measured amorphous oxides with Sn or Mg, HSE06's gaps were on average 31% too narrow, and HISS's and DD-PBE0's 12 and 15% off (root mean squares). What follows is of the same method in oxides of In, Ga and Zn alone. We found no measured barrier or rate that is known to be this defect's, so these values are unchecked. Models of films' anneals and transistors' drift that were built on like calculations have missed their tests against measurements.", "cell": {"atoms": "In28 Sn28 O98", "side_Å": 12.64, "film's_density_g/cm³": 6.7}, "site": "cell 6, site 95 (In2Sn), an O that was chosen at random, apart from its cell's others", "charges": [{"charge": "+2", "start": {"vacant_O_site_in_the_perfect_film,_which_isn't_the_chosen_one": {"its_metals_(and_how_many_O_each_has)": "Sn at 2.04 Å (6 O), Sn at 2.10 Å (6 O), In at 2.32 Å (6 O), In at 2.58 Å (6 O)", "Bader_charge_e": -1.27, "electron's_potential_energy_over_the_mean_at_O_eV": -0.0}}, "search": "38 relaxations at neighbouring places, 63 NEBs and 66 saddles", "hops": [{"hop": "the vacancy moves", "saddles_on_the_way": 2, "at_the_highest": "a rearrangement on the way", "film's_change": {"furthest_move": "O by 1.75 Å", "move_over_0.5_Å": "4 O and 1 Sn", "bonds_broken": "2 In–O and 2 Sn–O", "bonds_made": "1 In–O and 2 Sn–O"}, "saddle": {"its_unstable_mode_moves_most": "O", "moving_O's_metals": "Sn at 1.99 Å (6 O), In at 2.07 Å (5 O)", "atoms_within_3.5_Å_of_the_moving_O_xyz": "O 0.00 0.00 0.00; Sn -0.37 1.65 1.06; In 0.29 -1.81 -0.97; O -0.11 2.63 -0.79; O 0.46 -0.43 -2.73; In 2.82 -0.25 0.08; O -0.03 -2.81 0.97; O -0.54 0.00 2.94; O 1.52 2.00 1.64; In -2.98 0.33 -0.49; In 0.78 1.69 -2.41; O -2.45 1.17 1.49; O -2.74 -1.21 0.87; O 2.31 -0.64 2.04; In 0.69 -1.72 2.67; O 2.41 -1.98 -0.93; O 2.66 1.39 -1.30", "imaginary_wavenumber_cm⁻¹": 123}, "end": {"metals_about_the_emptied_site": "In2Sn"}, "end_over_the_start_eV": {"r²SCAN": 0.44, "HSE06": 0.31, "DD-PBE0": 0.32, "HISS": 0.26, "HSE06, relaxed": 0.31}, "barrier_eV": {"r²SCAN": 0.76, "HSE06": 0.59, "DD-PBE0": 0.59, "HISS": 0.47, "HSE06, relaxed": 0.55}, "barrier's_range_across_methods": {"eV": 0.28, "percent_of_their_mean": 48}, "zero-point_change_eV": 0.05, "other_saddles_that_slow_it": [{"over_r²SCAN's_highest_eV": {"r²SCAN": -0.06, "HSE06": 0.07, "DD-PBE0": 0.07, "HISS": 0.2}, "imaginary_wavenumber_cm⁻¹": 86, "zero-point_change_eV": 0.02, "prefactor_THz": {"100 °C": 0.49, "250 °C": 0.55, "400 °C": 0.58}}], "rates": {"100 °C": {"prefactor_THz": 0.83, "log10_of_the_rate_per_second": {"r²SCAN": 1.6, "HSE06": 2.8, "DD-PBE0": 2.8, "HISS": 2.6, "HSE06, relaxed": 3.3}, "range_in_decades": 1.7}, "250 °C": {"prefactor_THz": 1.1, "log10_of_the_rate_per_second": {"r²SCAN": 4.6, "HSE06": 5.4, "DD-PBE0": 5.4, "HISS": 5.2, "HSE06, relaxed": 5.7}, "range_in_decades": 1.2}, "400 °C": {"prefactor_THz": 1.2, "log10_of_the_rate_per_second": {"r²SCAN": 6.2, "HSE06": 6.8, "DD-PBE0": 6.8, "HISS": 6.7, "HSE06, relaxed": 7.1}, "range_in_decades": 0.9}}, "notes": ["Its rates count the other saddle given too, while the barrier and the prefactor beside them are those of r²SCAN's highest alone. A height over it is from single points at both saddles, as the search left them, with spin tested only at a narrow gap. Relaxed HSE06 takes HSE06's."]}, {"hop": "the vacancy moves", "saddles_on_the_way": 1, "film's_change": {"furthest_move": "O by 2.40 Å", "move_over_0.5_Å": "6 O, 3 Sn and 1 In", "bonds_broken": "4 In–O and 4 Sn–O", "bonds_made": "3 In–O and 5 Sn–O"}, "saddle": {"its_unstable_mode_moves_most": "O", "moving_O's_metals": "Sn at 1.97 Å (5 O), Sn at 2.06 Å (6 O)", "atoms_within_3.5_Å_of_the_moving_O_xyz": "O 0.00 0.00 0.00; Sn 1.05 1.38 0.93; Sn 0.83 -1.47 -1.18; O 2.22 -1.38 0.45; O -0.86 -0.72 -2.53; In 0.64 -1.78 2.04; O -1.47 -1.70 1.66; In 0.31 1.23 -2.57; O 1.92 -0.05 -2.15; O 1.03 2.57 -0.85; O -2.55 1.32 -0.36; O -0.44 1.77 2.30; In -2.66 -0.41 -1.53; O -0.42 -3.03 -0.48; O 1.74 0.44 2.81", "imaginary_wavenumber_cm⁻¹": 86}, "end": {"metals_about_the_emptied_site": "In2Sn"}, "end_over_the_start_eV": {"r²SCAN": 1.56, "HSE06": 1.53, "DD-PBE0": 1.54, "HISS": 1.62, "HSE06, relaxed": 1.54}, "barrier_eV": {"r²SCAN": 1.84, "HSE06": 1.84, "DD-PBE0": 1.85, "HISS": 1.95, "HSE06, relaxed": 1.85}, "barrier's_range_across_methods": {"eV": 0.12, "percent_of_their_mean": 6}, "zero-point_change_eV": -0.01, "rates": {"100 °C": {"prefactor_THz": 32.0, "log10_of_the_rate_per_second": {"r²SCAN": -11.3, "HSE06": -11.4, "DD-PBE0": -11.4, "HISS": -12.9, "HSE06, relaxed": -11.5}, "range_in_decades": 1.6}, "250 °C": {"prefactor_THz": 34.0, "log10_of_the_rate_per_second": {"r²SCAN": -4.1, "HSE06": -4.2, "DD-PBE0": -4.3, "HISS": -5.3, "HSE06, relaxed": -4.3}, "range_in_decades": 1.1}, "400 °C": {"prefactor_THz": 36.0, "log10_of_the_rate_per_second": {"r²SCAN": -0.2, "HSE06": -0.2, "DD-PBE0": -0.3, "HISS": -1.1, "HSE06, relaxed": -0.3}, "range_in_decades": 0.9}}}, {"hop": "the vacancy moves", "saddles_on_the_way": 1, "film's_change": {"furthest_move": "O by 2.74 Å", "move_over_0.5_Å": "11 O, 4 Sn and 2 In", "bonds_broken": "4 In–O and 7 Sn–O", "bonds_made": "3 In–O and 6 Sn–O"}, "saddle": {"its_unstable_mode_moves_most": "O", "moving_O's_metals": "In at 2.15 Å (5 O), In at 2.16 Å (5 O)", "atoms_within_3.5_Å_of_the_moving_O_xyz": "O 0.00 0.00 0.00; In -0.93 0.45 1.88; In -1.19 -1.37 -1.16; Sn 2.42 0.30 1.05; O -2.46 1.10 0.63; Sn -1.89 1.60 -1.31; O 1.17 0.74 2.58; O -0.18 1.14 -2.75; O 0.43 -1.82 -2.37; O 2.50 1.67 -0.48; O 2.51 -1.65 0.67; O -0.13 -2.50 1.86; In 1.84 0.83 -2.43; Sn 2.05 -2.35 -1.27; O -2.68 -0.17 -2.05; O -0.66 3.23 -1.09", "imaginary_wavenumber_cm⁻¹": 110}, "end": {"metals_about_the_emptied_site": "InSn2"}, "end_over_the_start_eV": {"r²SCAN": 1.38, "HSE06": 1.44, "DD-PBE0": 1.44, "HISS": 1.64, "HSE06, relaxed": 1.42}, "barrier_eV": {"r²SCAN": 2.24, "HSE06": 2.34, "DD-PBE0": 2.35, "HISS": 2.59}, "barrier's_range_across_methods": {"eV": 0.36, "percent_of_their_mean": 15}, "zero-point_change_eV": -0.05, "rates": {"100 °C": {"prefactor_THz": 510.0, "log10_of_the_rate_per_second": {"r²SCAN": -15.5, "HSE06": -16.9, "DD-PBE0": -17.0, "HISS": -20.3}, "range_in_decades": 4.8}, "250 °C": {"prefactor_THz": 470.0, "log10_of_the_rate_per_second": {"r²SCAN": -6.9, "HSE06": -7.9, "DD-PBE0": -7.9, "HISS": -10.3}, "range_in_decades": 3.4}, "400 °C": {"prefactor_THz": 460.0, "log10_of_the_rate_per_second": {"r²SCAN": -2.1, "HSE06": -2.9, "DD-PBE0": -2.9, "HISS": -4.8}, "range_in_decades": 2.7}}, "notes": ["At the saddle, relaxing in HSE06 led to another structure, with a move of 0.7 Å, so that has no value."]}]}, {"charge": "0", "start": {"vacant_O_site_in_the_perfect_film": {"its_metals_(and_how_many_O_each_has)": "Sn at 2.00 Å (6 O), In at 2.07 Å (5 O), In at 2.09 Å (6 O)", "Bader_charge_e": -1.27, "electron's_potential_energy_over_the_mean_at_O_eV": -0.23}, "trapped_electrons": {"of_the_highest_filled_level": "Sn with 5 O has 15% (and gains 0.67 e), In with 4 O has 9% (and gains 0.29 e), In with 4 O has 9% (and gains 0.31 e)", "closest_of_those_metals": "Sn–In at 2.84 Å, against 3.03 in the perfect film"}}, "search": "14 relaxations at neighbouring places, 12 NEBs and 11 saddles", "ionising": "It can give electrons to the conduction band. In r²SCAN the lowest such way found has its top 1.18 eV over the start. That is only an upper bound, and has no rate, since the band lies well over its true edge at this k-point.", "hops": [{"hop": "the vacancy moves", "saddles_on_the_way": 2, "at_the_highest": "a rearrangement on the way", "film's_change": {"furthest_move": "O by 2.16 Å", "move_over_0.5_Å": "4 O, 1 Sn and 2 In", "bonds_broken": "1 In–O and 4 Sn–O", "bonds_made": "3 In–O and 2 Sn–O"}, "saddle": {"its_unstable_mode_moves_most": "O", "moving_O's_metals": "Sn at 2.07 Å (6 O), In at 2.32 Å (4 O), In at 2.65 Å (6 O)", "atoms_within_3.5_Å_of_the_moving_O_xyz": "O 0.00 0.00 0.00; Sn 1.75 0.41 1.03; In -1.84 -0.88 -1.09; In 1.06 0.74 -2.30; In -1.77 0.68 1.87; Sn 1.32 -2.15 -1.08; O 1.88 1.92 -0.60; O -0.23 -1.47 -2.32; O 2.10 -1.63 0.82; O 0.43 0.96 2.58; O 2.47 -0.66 -1.78; O -0.81 -2.36 1.91; O -0.81 1.43 -2.86; Sn -2.54 1.82 -1.46", "imaginary_wavenumber_cm⁻¹": 159}, "end": {"trapped_electrons": {"of_the_highest_filled_level": "Sn with 5 O has 27% (and gains 0.81 e)"}, "metals_about_the_emptied_site": "In2Sn2"}, "end_over_the_start_eV": {"r²SCAN": -1.53, "HSE06": -1.65, "DD-PBE0": -1.65, "HISS": -1.79, "HSE06, relaxed": -1.69}, "barrier_eV": {"r²SCAN": 0.21, "HSE06": 0.22, "DD-PBE0": 0.23, "HISS": 0.29, "HSE06, relaxed": 0.22}, "barrier's_range_across_methods": {"eV": 0.08, "percent_of_their_mean": 33}, "zero-point_change_eV": -0.02, "other_saddles_that_slow_it": [{"over_r²SCAN's_highest_eV": {"r²SCAN": -0.11, "HSE06": 0.06, "DD-PBE0": 0.1, "HISS": 0.36}, "imaginary_wavenumber_cm⁻¹": 192, "zero-point_change_eV": -0.08, "prefactor_THz": {"100 °C": 88.0, "250 °C": 65.0, "400 °C": 58.0}}], "rates": {"100 °C": {"prefactor_THz": 17.0, "log10_of_the_rate_per_second": {"DD-PBE0": 9.5, "HISS": 5.2, "HSE06, relaxed": 9.9}, "range_in_decades": 4.8}, "250 °C": {"prefactor_THz": 16.0, "log10_of_the_rate_per_second": {"DD-PBE0": 10.5, "HISS": 7.5, "HSE06, relaxed": 10.8}, "range_in_decades": 3.3}, "400 °C": {"prefactor_THz": 15.0, "log10_of_the_rate_per_second": {"DD-PBE0": 11.1, "HISS": 8.9, "HSE06, relaxed": 11.3}, "range_in_decades": 2.4}}, "notes": ["At the end, in r²SCAN, the highest filled level lies over the conduction edge or within 0.3 eV of it, so in a larger cell the band may take its electrons.", "Its rates count the other saddle given too, while the barrier and the prefactor beside them are those of r²SCAN's highest alone. A height over it is from single points at both saddles, as the search left them, with spin tested only at a narrow gap. Relaxed HSE06 takes HSE06's.", "It has no rate in r²SCAN and HSE06, where at another of its saddles the highest filled level lies over the conduction edge or within 0.3 eV of it."]}], "notes": ["The search went on past any minimum in which its electrons stayed on the same two metals, or in the same lone pair of a Sn, Sb or Ge, and counted that as its own site."]}], "note_on_the_runs": "A run of rough relaxations has up to four, with the time of all and the steps of the longest.", "run_times": ["rough r²SCAN relaxations of a search, in our DFT code, 20 runs (153 atoms): 199 to 1,070 s each on 4 vCPUs (AMD EPYC, AMD EPYC 9755, Intel Xeon).", "rough r²SCAN bands, with their saddles and descents, in our DFT code, 75 runs (153 atoms): 170 to 5,830 s each on 4 vCPUs (AMD EPYC, AMD EPYC 9755, Intel Xeon).", "r²SCAN saddle search and single point, in our DFT code, 5 runs (153 atoms): 265 to 536 s each on 8 vCPUs (Intel Xeon).", "single points in HSE06, DD-PBE0, HISS, with the search for lower states, in our DFT code, 8 runs (153 atoms): 36 to 60 s each on one H100.", "HSE06 saddle search and single point, in our DFT code, 4 runs (153 atoms): 30 to 80 s each on one H100.", "r²SCAN relaxation and single point, in our DFT code, 4 runs (153 atoms): 157 to 422 s each on 8 vCPUs (AMD EPYC, Intel Xeon).", "HSE06 relaxation and single point, in our DFT code, 4 runs (153 atoms): 22 to 33 s each on one H100.", "the whole cell's rough r²SCAN force constants, by finite differences, in our DFT code, 8 runs (153 atoms): 152 to 185 s each on one H100.", "single points in r²SCAN, HSE06, DD-PBE0, HISS, with the search for lower states, in our DFT code, 5 runs (153 atoms): 37 to 108 s each on one H100."]}